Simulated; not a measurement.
{"series": "Local modes of Hf_Zr–N_O in monoclinic ZrO₂, by charge", "what_changes": "the charge", "about": "These values are gathered from the members' own records, and the series may have further members that aren't given here. A pair of members is compared in the methods that have both. The methods disagree on it if two put it in opposite orders, each by more than any stated margin, and it's otherwise too close to tell if one is within that margin. Signs are counted likewise. A percentage is null where the mean size is within the margin. Agreement between methods doesn't show that they're right.", "quantities": [{"quantity": "the harmonic wavenumber of the highest local vibrational mode of the defect's light atoms and their neighbours, in cm⁻¹", "methods_and_checks": ["Plane-wave PAW DFT in VASP, by finite displacements, in cells of 64 to 224 sites. Each method relaxes the defect itself, on one fixed lattice. A mode counts as local only outside the host's phonon bands, so a defect with none may still vibrate faster than one whose mode lies in a gap between them. Another method's value is for the mode that is highest in r²SCAN, though it may not be that method's own highest. It's r²SCAN's value times their ratio, which may be from a smaller cell or fewer k-points. A small v is a vacancy. For modes of heavier atoms, r²SCAN passed a check against 45 measured lines in semiconductors, with none in an oxide. It found no mode for one. Its harmonic values of the rest were 2.0% off on average and 9% at worst, and its changes between defects in one host were 8% off, with the right sign in 269 of the 270 that were over 3%. HSE06 was about 2% off, and PBEsol and RPBE 3 to 4% too low."], "members": [{"member": "+2", "note": "In r²SCAN it lies 23% above the host's phonon bands. The light atom with the largest share is N (55%), which is nearest to O at 1.39 Å and Zr at 2.16 Å.", "r²SCAN": 991.0, "HSE06": 1063.0, "PBEsol": 1009.0, "RPBE": 976.0}, {"member": "+4", "note": "In r²SCAN it lies 39% above the host's phonon bands. The light atom with the largest share is N (61%), which is nearest to O at 1.35 Å and O at 1.37 Å.", "r²SCAN": 1117.0, "HSE06": 1190.0, "PBEsol": 1100.0, "RPBE": 1086.0}], "agreement": {"margin": 10.0, "all methods": {"on_each_member's_sign": {"agree": 2, "disagree": 0}, "on_each_pair's_order": {"agree": 1, "disagree": 0}}, "HSE06 against r²SCAN": {"on_each_member's_sign": {"agree": 2, "disagree": 0}, "on_each_pair's_order": {"agree": 1, "disagree": 0}, "mean_difference": 72.5, "mean_absolute_difference_as_percent_of_the_mean_size": 6.9, "mean_absolute_difference_in_changes_between_members_as_percent_of_their_mean_size": 0.8}, "PBEsol against r²SCAN": {"on_each_member's_sign": {"agree": 2, "disagree": 0}, "on_each_pair's_order": {"agree": 1, "disagree": 0}, "mean_difference": 0.5, "mean_absolute_difference_as_percent_of_the_mean_size": 1.7, "mean_absolute_difference_in_changes_between_members_as_percent_of_their_mean_size": 27.8}, "RPBE against r²SCAN": {"on_each_member's_sign": {"agree": 2, "disagree": 0}, "on_each_pair's_order": {"agree": 1, "disagree": 0}, "mean_difference": -23.0, "mean_absolute_difference_as_percent_of_the_mean_size": 2.2, "mean_absolute_difference_in_changes_between_members_as_percent_of_their_mean_size": 12.7}}}]}